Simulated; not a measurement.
{"material": "P2/c Lu₂WO₆(001) on P4₂/nmc ZrO₂(100)", "family": "junctions of semiconductors and insulators", "design": {"substrate": "ZrO2 P4_2/nmc", "film": "Lu2WO6", "fit": 1}, "method": "One abrupt interface between two stoichiometric slabs in vacuum, at 0 K, with the film strained to the substrate. Indices are on the axes of each space group's standard setting. Each crystal was relaxed beforehand in r²SCAN+rVV10 in VASP. The learned potential PET-MAD ranked its faces and endings, and with D3 chose the arrangement, and but for magnetic metals and some other magnets set the film's thinning and inner displacements and each slab's far face, which DFT holds as they are. r²SCAN+rVV10 in our DFT code (PAW, 480 eV, dipole correction) relaxed up to 6 Å on each side of the interface, and the same atoms of each slab alone, for up to three pairs of endings. The values are those of the pair with the highest work of separation less the cost of its two cuts, which is the potential's less what the bare slabs gain in DFT. Band edges are those of the unstrained bulk crystals in HSE06, plus any spin–orbit shift from r²SCAN in VASP, lined up by the atoms' potentials in each slab's middle, and followed to the interface along any field there.", "check_against_measurements": {"summary": "The valence offsets were compared with published measurements on 103 pairs, whatever face was measured, and the conduction offsets on 40, many of them derived from measured gaps. They were 0.91 and 0.93 eV off (root mean square). Half of the valence offsets were within 0.38 eV, but 19 missed by over 1 eV, and the worst by 3.9 eV. Sorted afterwards, those with a face that is said to be made neutral by a partly filled plane, or with a warning of a field, did no better than predicting no change, and those with a gap of over 6 eV were about 1.2 eV off. The work and the dipole are unchecked. About a fifth of the library was added after this comparison: most of its magnets, ordered alloys and semimetals, every crystal of over 24 atoms, and those with Pr, Nd or a noble gas.", "properties": {"valence offset": {"bar": "missed, with a mean error in a change of 0.92 eV, against a bar of 0.35 and 1.76 for predicting no change", "least_change_taken_as_resolved": "0.95 eV"}, "conduction offset": {"bar": "missed, with a mean error in a change of 0.70 eV, against a bar of 0.35 and 1.42 for predicting no change", "least_change_taken_as_resolved": "0.95 eV"}}}, "known_limit": "Where our DFT code holds a lanthanide's 4f shell in the core, it uses pslibrary's PAW files with an added f projector. That projector was set by agreement with VASP, so a repeat in VASP isn't wholly independent.", "warnings": ["The 4f electrons of Lu are held in the core, as for a trivalent atom, by pslibrary's PAW files with an added f projector that was set by agreement with VASP.", "Only those faces of Lu₂WO₆ that have small cells were tried, so it may have one of lower energy.", "Nothing tests how far the two crystals would react in time, or whether this interface could be grown. Other faces, endings or oxygen contents can give very different values."], "caution": "Some of these results are doubtful; see the notes after them.", "substrate": {"formula": "ZrO2", "space_group": "P4_2/nmc", "lattice_lengths_A": [3.596, 3.596, 5.201], "face": "(100)", "cells_in_the_ending": 1, "outer_planes_before_relaxing": "ZrO₂, ZrO₂ at 1.8 Å", "on_the_relaxed_bare_face": "each element's outermost atom lies at a depth of 0.0 Å for O and 0.3 Å for Zr", "hse06_gap_eV": 5.69, "r2scan_rvv10_gap_without_spin_orbit_coupling_eV": 4.58, "spin_orbit_coupling_included": true, "bare_ionisation_energy_eV": 7.11, "bare_electron_affinity_eV": 1.42}, "film": {"formula": "Lu2WO6", "space_group": "P2/c", "lattice_lengths_A": [7.454, 5.209, 11.105], "face": "(001)", "cells_in_the_ending": 1, "outer_planes_before_relaxing": "O, LuO at 1.3 Å, WO₂ at 1.7 Å, Lu₂O₂ at 3.1 Å (the cut goes through a plane of LuO₂, and leaves it partly filled, with O)", "on_the_relaxed_bare_face": "each element's outermost atom lies at a depth of 0.0 Å for O, 1.5 Å for Lu and 1.5 Å for W", "note": "The lattice lengths are the unstrained crystal's, and the bare levels the strained film's.", "hse06_gap_eV": 4.74, "r2scan_rvv10_gap_without_spin_orbit_coupling_eV": 3.73, "spin_orbit_coupling_included": true, "bare_ionisation_energy_eV": 8.23, "bare_electron_affinity_eV": 3.49}, "fit": "1 cell of Lu₂WO₆(001) on 2 of ZrO₂(100), with [010] along [001], in 37.4 Å² and 138 atoms; the film is strained by −0.1% and −3.5% in the plane and +1.7% along its normal", "values": {"valence_offset_eV": -0.05, "conduction_offset_eV": -1.0, "work_of_separation_J_per_m2": 3.02, "shortest_distance_across_A": 1.87, "interface_dipole_eV": 1.07, "alignment": "between types I and II, as the two valence edges are nearly level"}, "standard_errors": {"work_of_separation_J_per_m2": 0.04, "valence_offset_eV": 0.01, "conduction_offset_eV": 0.01, "interface_dipole_eV": 0.03}, "definitions": {"valence_offset_eV": "The film's valence edge less the substrate's.", "conduction_offset_eV": "The film's conduction edge less the substrate's.", "work_of_separation_J_per_m2": "The energy to part the interface into two relaxed slabs, with the film still strained.", "shortest_distance_across_A": "The shortest distance between an atom of the substrate and one of the film.", "interface_dipole_eV": "How far joining raises the film's levels against the substrate's, from where a common vacuum level puts them.", "standard_errors": "Rough allowances for tied endings, a field in a slab, charge in r²SCAN's bands or a semimetal's gap on the k-mesh. They aren't statistical, and leave out the method's own error."}, "search": ["the learned potential PET-MAD, with D3's dispersion, relaxed 32 placings of 2 pairs of endings, and has a work of separation of 3.01 J/m² for this one", "ZrO₂ ends, before relaxing and in one cell of its face, in ZrO₂, ZrO₂ at 1.8 Å", "Lu₂WO₆ ends, before relaxing and in one cell of its face, in O, LuO at 1.3 Å, WO₂ at 1.7 Å, Lu₂O₂ at 3.1 Å (the cut goes through a plane of LuO₂, and leaves it partly filled, with O)"], "other_endings": ["in the same DFT with Lu₂WO₆ ending in LuO₂, WO₂ at 0.6 Å, Lu₂O₂ at 2.0 Å, O₂ at 2.4 Å, which ranks 0.08 J/m² behind: valence offset −0.07 eV, conduction offset −1.02 eV, dipole +1.12 eV and work of separation 3.10 J/m², with a bare ionisation energy of 8.30 eV for Lu₂WO₆ and W–O nearest across (its joined cell's furthest atom, of O, moved 0.53 Å; less sure, for a rearranged bare slab)", "another pair of endings ties with the first, in this ranking or in the potential's alone, so its values could have come first"], "bonding": "shortest distance across 1.87 Å (W–O, the film's atom first); contacts within 1.17 times their covalent radii and 0.7 Å of both atoms' shortest: W–O 2.7 per nm² at 1.87 Å, O–Zr 10.7 per nm² at 1.99–2.66 Å, Lu–O 5.3 per nm² at 2.20–2.32 Å", "structure": {"cell_A": [[0.0, 5.201, 0.0], [-7.192, 0.0, 0.0], [0.0, 0.0, 56.0]], "symbols": "Zr O O Zr O O Zr O O Zr O O Zr O O Zr O O Zr O O Zr O O Zr O O Zr O O Zr O O Zr O O Zr O O Zr O O Zr O O Zr O O Zr O O Zr O O Zr O O Zr O O Zr O O Zr O O O O Lu O W O O O Lu Lu O O W O O Lu O O O O Lu O W O O O Lu Lu O O W O O Lu O O O O Lu O W O O O Lu Lu O O W O O Lu O O O O Lu O W O O O Lu Lu O O O W O Lu O O", "substrate_atoms": 66, "positions_from_the_learned_potential_A": [[-3.6, 2.11, 7.66], [-1.8, 0.98, 7.32], [-1.8, 3.43, 7.38], [-1.8, 4.76, 8.93], [-3.59, 0.75, 9.18], [-3.6, 3.39, 9.21], [-3.59, 2.55, 11.15], [-1.8, 1.6, 11.15], [-1.8, 4.19, 10.99], [-1.8, 0.0, 12.83], [-3.6, 1.04, 12.83], [-3.6, 3.64, 12.83], [-3.6, 2.6, 14.63], [-1.8, 1.56, 14.63], [-1.8, 4.16, 14.63], [-1.8, 0.0, 16.43], [-3.6, 1.04, 16.43], [-3.6, 3.64, 16.43], [-3.6, 2.6, 18.23], [-1.8, 1.56, 18.23], [-1.8, 4.16, 18.23], [-1.8, 0.0, 20.02], [-3.6, 1.04, 20.02], [-3.6, 3.64, 20.02], [-3.59, 2.59, 21.81], [-1.79, 1.54, 21.88], [-1.79, 4.18, 21.78], [-1.79, 0.02, 23.62], [-3.68, 1.01, 23.57], [-3.45, 3.64, 23.62], [-3.65, 2.49, 25.34], [-1.8, 1.71, 25.07], [-1.81, 4.31, 25.64], [-0.0, 2.11, 7.66], [-5.39, 0.98, 7.32], [-5.39, 3.43, 7.38], [-5.39, 4.76, 8.93], [-7.19, 0.75, 9.18], [-0.0, 3.39, 9.21], [-7.19, 2.55, 11.15], [-5.39, 1.6, 11.15], [-5.4, 4.19, 10.99], [-5.39, 0.0, 12.83], [0.0, 1.04, 12.83], [0.0, 3.64, 12.83], [0.0, 2.6, 14.63], [-5.39, 1.56, 14.63], [-5.39, 4.16, 14.63], [-5.39, 0.0, 16.43], [0.0, 1.04, 16.43], [0.0, 3.64, 16.43], [0.0, 2.6, 18.23], [-5.39, 1.56, 18.23], [-5.39, 4.16, 18.23], [-5.39, 0.0, 20.02], [0.0, 1.04, 20.02], [0.0, 3.64, 20.02], [-0.0, 2.6, 21.82], [-5.4, 1.58, 21.74], [-5.4, 4.14, 21.85], [-5.39, 5.12, 23.63], [-7.1, 1.01, 23.6], [-0.17, 3.62, 23.64], [-7.12, 2.46, 25.38], [-5.37, 1.3, 25.57], [-5.41, 3.86, 25.23], [-1.89, 3.26, 48.68], [-3.77, 1.28, 47.58], [-5.77, 2.39, 47.21], [-4.11, 3.68, 47.22], [-2.43, 2.53, 47.22], [-0.68, 1.61, 47.15], [-5.7, 1.18, 45.57], [-1.99, 3.81, 45.81], [-0.56, 0.24, 45.36], [-3.99, 5.09, 45.67], [-6.18, 3.68, 45.44], [-2.47, 1.31, 45.27], [-5.73, 2.52, 43.92], [-0.24, 1.89, 43.88], [-4.18, 3.8, 43.91], [-2.27, 2.74, 43.66], [-4.51, 1.25, 43.43], [-0.88, 4.51, 43.29], [-5.95, 3.1, 42.18], [-2.19, 1.3, 42.0], [-4.62, 4.84, 41.88], [-2.69, 3.92, 41.64], [-1.07, 5.11, 41.54], [-6.57, 0.59, 41.55], [-4.31, 1.04, 40.24], [-0.7, 3.78, 40.2], [-6.33, 2.2, 40.0], [-2.72, 2.47, 40.02], [-4.76, 3.75, 39.82], [-1.13, 1.05, 39.78], [-4.33, 5.14, 38.5], [-6.05, 0.49, 38.5], [-2.76, 3.95, 38.4], [-0.81, 4.83, 38.15], [-3.19, 1.33, 38.04], [-6.71, 3.04, 37.85], [-4.54, 4.62, 36.72], [-0.87, 1.12, 36.53], [-3.25, 2.82, 36.43], [-1.3, 3.71, 36.17], [-6.93, 2.52, 36.07], [-5.2, 1.96, 36.07], [-2.93, 1.41, 34.79], [-6.5, 3.9, 34.75], [-4.93, 0.26, 34.57], [-1.34, 5.18, 34.56], [-3.36, 3.88, 34.37], [-6.95, 1.42, 34.33], [-2.99, 2.55, 33.03], [-4.68, 1.87, 33.03], [-1.37, 3.74, 32.93], [-6.64, 2.82, 32.69], [-1.88, 1.15, 32.56], [-5.32, 4.56, 32.39], [-3.16, 3.11, 31.27], [-6.75, 1.21, 31.06], [-1.79, 4.9, 30.93], [-7.11, 3.84, 30.72], [-5.5, 5.09, 30.63], [-3.8, 0.53, 30.66], [-1.63, 1.05, 29.2], [-5.15, 3.78, 29.3], [-3.53, 2.21, 29.09], [-7.15, 2.39, 29.09], [-1.86, 3.78, 28.88], [-5.48, 1.07, 28.89], [-3.25, 0.7, 27.24], [-1.71, 4.92, 27.4], [-7.12, 3.48, 27.22], [-5.32, 4.85, 27.21], [-0.3, 0.82, 27.07], [-3.72, 3.3, 27.18]], "relaxed_positions_A": [[-3.6, 2.11, 7.66], [-1.8, 0.98, 7.32], [-1.8, 3.43, 7.38], [-1.8, 4.76, 8.93], [-3.59, 0.75, 9.18], [-3.6, 3.39, 9.21], [-3.59, 2.55, 11.15], [-1.8, 1.6, 11.15], [-1.8, 4.19, 10.99], [-1.8, 0.0, 12.83], [-3.6, 1.04, 12.83], [-3.6, 3.64, 12.83], [-3.6, 2.6, 14.63], [-1.8, 1.56, 14.63], [-1.8, 4.16, 14.63], [-1.8, 0.0, 16.43], [-3.6, 1.04, 16.43], [-3.6, 3.64, 16.43], [-3.6, 2.6, 18.23], [-1.8, 1.56, 18.23], [-1.8, 4.16, 18.23], [-1.8, 0.0, 20.02], [-3.6, 1.04, 20.02], [-3.6, 3.64, 20.02], [-3.59, 2.59, 21.82], [-1.79, 1.54, 21.88], [-1.79, 4.18, 21.79], [-1.8, 0.02, 23.62], [-3.68, 1.01, 23.57], [-3.45, 3.65, 23.63], [-3.65, 2.48, 25.35], [-1.8, 1.69, 25.1], [-1.83, 4.3, 25.66], [-0.0, 2.11, 7.66], [-5.39, 0.98, 7.32], [-5.39, 3.43, 7.38], [-5.39, 4.76, 8.93], [-7.19, 0.75, 9.18], [-0.0, 3.39, 9.21], [-7.19, 2.55, 11.15], [-5.39, 1.6, 11.15], [-5.4, 4.19, 10.99], [-5.39, 0.0, 12.83], [0.0, 1.04, 12.83], [0.0, 3.64, 12.83], [0.0, 2.6, 14.63], [-5.39, 1.56, 14.63], [-5.39, 4.16, 14.63], [-5.39, 0.0, 16.43], [0.0, 1.04, 16.43], [0.0, 3.64, 16.43], [0.0, 2.6, 18.23], [-5.39, 1.56, 18.23], [-5.39, 4.16, 18.23], [-5.39, 0.0, 20.02], [0.0, 1.04, 20.02], [0.0, 3.64, 20.02], [-0.0, 2.6, 21.82], [-5.4, 1.58, 21.75], [-5.4, 4.13, 21.85], [-5.39, 5.11, 23.64], [-7.1, 1.02, 23.6], [-0.17, 3.63, 23.65], [-7.12, 2.46, 25.38], [-5.37, 1.28, 25.57], [-5.41, 3.85, 25.24], [-1.88, 3.26, 48.63], [-3.76, 1.28, 47.54], [-5.76, 2.39, 47.17], [-4.1, 3.68, 47.17], [-2.41, 2.53, 47.18], [-0.67, 1.61, 47.1], [-5.69, 1.18, 45.53], [-1.98, 3.81, 45.76], [-0.54, 0.24, 45.31], [-3.98, 5.09, 45.62], [-6.17, 3.68, 45.4], [-2.46, 1.31, 45.22], [-5.71, 2.52, 43.87], [-0.23, 1.89, 43.83], [-4.17, 3.8, 43.86], [-2.26, 2.74, 43.62], [-4.5, 1.25, 43.38], [-0.87, 4.51, 43.25], [-5.94, 3.1, 42.13], [-2.17, 1.3, 41.95], [-4.61, 4.84, 41.84], [-2.68, 3.92, 41.59], [-1.06, 5.11, 41.49], [-6.56, 0.59, 41.5], [-4.29, 1.04, 40.19], [-0.69, 3.78, 40.15], [-6.31, 2.2, 39.96], [-2.71, 2.47, 39.97], [-4.74, 3.75, 39.77], [-1.12, 1.05, 39.73], [-4.31, 5.14, 38.46], [-6.04, 0.49, 38.46], [-2.75, 3.95, 38.36], [-0.8, 4.83, 38.1], [-3.18, 1.33, 37.99], [-6.7, 3.04, 37.8], [-4.53, 4.62, 36.67], [-0.86, 1.12, 36.49], [-3.24, 2.82, 36.38], [-1.29, 3.71, 36.13], [-6.91, 2.52, 36.02], [-5.19, 1.96, 36.03], [-2.92, 1.41, 34.74], [-6.49, 3.9, 34.71], [-4.92, 0.26, 34.52], [-1.33, 5.18, 34.51], [-3.35, 3.88, 34.32], [-6.94, 1.42, 34.28], [-2.98, 2.55, 32.99], [-4.67, 1.87, 32.98], [-1.36, 3.74, 32.89], [-6.63, 2.82, 32.64], [-1.86, 1.15, 32.52], [-5.31, 4.56, 32.35], [-3.14, 3.11, 31.21], [-6.73, 1.23, 31.03], [-1.78, 4.89, 30.91], [-7.1, 3.85, 30.69], [-5.49, 5.1, 30.59], [-3.78, 0.52, 30.62], [-1.62, 1.04, 29.19], [-5.15, 3.77, 29.28], [-3.53, 2.19, 29.07], [-7.15, 2.38, 29.08], [-1.86, 3.77, 28.86], [-5.48, 1.07, 28.86], [-3.26, 0.67, 27.26], [-1.69, 4.93, 27.41], [-7.11, 3.49, 27.23], [-5.31, 4.83, 27.2], [-0.27, 0.82, 27.09], [-3.76, 3.26, 27.18]], "largest_force_eV_per_A": 0.025}, "notes_on_the_results": {"warnings": ["Lu₂WO₆'s bare levels, and so the dipole, are those of its partly filled plane, and may be far from a real surface's. So may the line-up, where the crystals hardly bond.", "The joined cell has rearranged, moving an atom of O in Lu₂WO₆ by 2.8 Å, and another search could end elsewhere.", "The crystals have begun to react or mix, and the values include that. These atoms have lost at least half of their shortest bonds to their own crystal, and are bonded to the other: 1 O of Lu₂WO₆ (from W to Zr)."]}, "run_times": ["structure search with the learned potential PET-MAD and D3 (138 atoms): 278 s on 16 vCPUs (Intel Xeon).", "r²SCAN+rVV10 potentials and edges of a bulk crystal in our DFT code (6 atoms): 4 s on 16 vCPUs (AMD EPYC).", "HSE06 band edges of a bulk crystal in our DFT code (6 atoms): 6 s on 16 vCPUs (AMD EPYC).", "r²SCAN+rVV10 potentials and edges of a bulk crystal in our DFT code (36 atoms): 31 s on 16 vCPUs (AMD EPYC).", "HSE06 band edges of a bulk crystal in our DFT code (36 atoms): 98 s on 60 vCPUs (AMD EPYC).", "r²SCAN+rVV10 relaxation of a slab in our DFT code, 4 runs (72 to 138 atoms): 119 to 1,023 s each on 16 vCPUs (AMD EPYC, Intel Xeon).", "r²SCAN+rVV10 single point of a slab in our DFT code, 4 runs (72 to 138 atoms): 112 to 419 s each on 16 vCPUs (AMD EPYC).", "r²SCAN+rVV10 relaxation of a slab in our DFT code (66 atoms): 65 s on 16 vCPUs (Intel Xeon).", "r²SCAN+rVV10 single point of a slab in our DFT code (66 atoms): 30 s on 16 vCPUs (AMD EPYC)."]}